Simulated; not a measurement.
{"formula": "Ba2CmReO6", "space_group": "Fm-3m", "property": "Bader charges", "method": {"name": "r²SCAN, with Bader's analysis of the density", "program": "our DFT code", "known_error": "In our tests on over 100 crystals, our DFT code's and VASP's mean charges of an element differed by 0.01 e in the median, and by about 0.3 e at most, in perchlorates, where our DFT code's match a calculation with all the electrons."}, "notes": ["A Bader charge is not an oxidation state: in a salt it's usually smaller, and in an alloy it also counts how the atoms share the space.", "Our own script averages the atoms' charges, and gives any maximum of the density on a bond between two like atoms of a non-metal or metalloid to those atoms.", "Electrons between the atoms, as in an electride, count as an atom's unless the density has a maximum there.", "The values leave out spin–orbit coupling.", "The remaining notes are on the crystal's structure and ground state.", "Nearly all the compounds of Cm from which the hull is built are copies of like elements' compounds, so a missing competing phase is likelier than usual.", "Without a U, r²SCAN can turn an insulating oxide or halide with moments into a metal.", "The magnetic orders were compared without spin–orbit coupling, which is strong on Re, and can change which is lowest.", "r²SCAN can give a metal moments that are too large, or that the real one lacks, and can choose the wrong order."], "structure": {"cell": {"a": 8.503}, "sites": [["Ba", "8c", 0.25, 0.25, 0.25], ["Cm", "4a", 0, 0, 0], ["Re", "4b", 0.5, 0.5, 0.5], ["O", "24e", 0.2692, 0, 0]], "relaxed_in": "r²SCAN", "starting_structure": "a guess, made by putting other elements into another crystal's structure, with its cell estimated from like compounds, by learned potentials and a fit to DFT's volumes"}, "values": {"mean_charges_e": {"Ba": 1.58, "Cm": 2.03, "Re": 2.57, "O": -1.29}, "mean_basin_volumes_Å3": {"Ba": 23.4, "Cm": 16.1, "Re": 10.1, "O": 13.5}}, "ground_state": {"method": "r²SCAN", "program": "our DFT code", "energy_above_hull_meV_per_atom": 5, "magnetic_order": "ferrimagnetic"}, "run_times": {"this_property": ["Our DFT code, r²SCAN single point with Bader charges (10 atoms, 8×8×8 k-mesh, spin-polarised): 57 s on 4 vCPUs (Intel Xeon)."]}}